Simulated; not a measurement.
{"material": "I4₁/amd ScVO₄(101) on F-43m Li₂AgSb(110)", "family": "junctions of semiconductors and insulators", "design": {"substrate": "Li2AgSb", "film": "ScVO4", "fit": 1}, "method": "One abrupt interface between two stoichiometric slabs in vacuum, at 0 K, with the film strained to the substrate. Indices are on the axes of each space group's standard setting. Each crystal was relaxed beforehand in r²SCAN+rVV10 in VASP. The learned potential PET-MAD ranked its faces and endings, and with D3 chose the arrangement, and but for magnetic metals and some other magnets set the film's thinning and inner displacements and each slab's far face, which DFT holds as they are. r²SCAN+rVV10 in our DFT code (PAW, 480 eV, dipole correction) relaxed up to 6 Å on each side of the interface, and the same atoms of each slab alone, for up to three pairs of endings. The values are those of the pair with the highest work of separation less the cost of its two cuts, which is the potential's less what the bare slabs gain in DFT. Band edges are those of the unstrained bulk crystals in HSE06, plus any spin–orbit shift from r²SCAN in VASP, lined up by the atoms' potentials in each slab's middle, and followed to the interface along any field there.", "check_against_measurements": {"summary": "The valence offsets were compared with published measurements on 103 pairs, whatever face was measured, and the conduction offsets on 40, many of them derived from measured gaps. They were 0.91 and 0.93 eV off (root mean square). Half of the valence offsets were within 0.38 eV, but 19 missed by over 1 eV, and the worst by 3.9 eV. Sorted afterwards, those with a face that is said to be made neutral by a partly filled plane, or with a warning of a field, did no better than predicting no change, and those with a gap of over 6 eV were about 1.2 eV off. The work and the dipole are unchecked. About a fifth of the library was added after this comparison: most of its magnets, ordered alloys and semimetals, every crystal of over 24 atoms, and those with Pr, Nd or a noble gas.", "properties": {"valence offset": {"bar": "missed, with a mean error in a change of 0.92 eV, against a bar of 0.35 and 1.76 for predicting no change", "least_change_taken_as_resolved": "0.95 eV"}, "conduction offset": {"bar": "missed, with a mean error in a change of 0.70 eV, against a bar of 0.35 and 1.42 for predicting no change", "least_change_taken_as_resolved": "0.95 eV"}}}, "known_limit": "Our DFT code often warns that a k-mesh, which is shifted off Γ, lacks the crystal's symmetry. For 107 bulk crystals with that warning, the HSE06 gaps were within 0.1 eV of VASP's. Its effect on the slabs is untested.", "warnings": ["Nothing tests how far the two crystals would react in time, or whether this interface could be grown. Other faces, endings or oxygen contents can give very different values."], "caution": "Some of these results are doubtful; see the notes after them.", "substrate": {"formula": "Li2AgSb", "space_group": "F-43m", "lattice_lengths_A": [6.583, 6.583, 6.583], "face": "(110)", "cells_in_the_ending": 1, "outer_planes_before_relaxing": "Li₂AgSb, Li₂AgSb at 2.3 Å", "on_the_relaxed_bare_face": "each element's outermost atom lies at a depth of 0.0 Å for Sb, 0.1 Å for Li and 0.5 Å for Ag", "hse06_gap_eV": 0.67, "r2scan_rvv10_gap_without_spin_orbit_coupling_eV": 0.7, "spin_orbit_coupling_included": true, "bare_ionisation_energy_eV": 3.79, "bare_electron_affinity_eV": 3.13}, "film": {"formula": "ScVO4", "space_group": "I4_1/amd", "lattice_lengths_A": [6.775, 6.775, 6.118], "face": "(101)", "cells_in_the_ending": 1, "outer_planes_before_relaxing": "Sc, O₃ at 0.4 Å, VO at 1.1 Å, VO at 2.3 Å", "on_the_relaxed_bare_face": "each element's outermost atom lies at a depth of 0.0 Å for O, 0.3 Å for Sc and 0.8 Å for V", "note": "The lattice lengths are the unstrained crystal's, and the bare levels the strained film's.", "hse06_gap_eV": 4.14, "r2scan_rvv10_gap_without_spin_orbit_coupling_eV": 2.99, "spin_orbit_coupling_included": false, "bare_ionisation_energy_eV": 7.64, "bare_electron_affinity_eV": 3.5}, "fit": "2 cells of ScVO₄(101) on 2 of Li₂AgSb(110), with [010] along [001], in 61.3 Å² and 176 atoms; the film is strained by +2.0% and −2.8% in the plane and +0.1% along its normal", "values": {"valence_offset_eV": -4.31, "conduction_offset_eV": -0.84, "work_of_separation_J_per_m2": 1.09, "shortest_distance_across_A": 1.83, "interface_dipole_eV": -0.47, "alignment": "a broken gap (type III), with the lower conduction edge in ScVO₄ and the higher valence edge in Li₂AgSb"}, "standard_errors": {"valence_offset_eV": 0.2, "conduction_offset_eV": 0.2, "interface_dipole_eV": 0.2}, "definitions": {"valence_offset_eV": "The film's valence edge less the substrate's.", "conduction_offset_eV": "The film's conduction edge less the substrate's.", "work_of_separation_J_per_m2": "The energy to part the interface into two relaxed slabs, with the film still strained.", "shortest_distance_across_A": "The shortest distance between an atom of the substrate and one of the film.", "interface_dipole_eV": "How far joining raises the film's levels against the substrate's, from where a common vacuum level puts them.", "standard_errors": "Rough allowances for tied endings, a field in a slab, charge in r²SCAN's bands or a semimetal's gap on the k-mesh. They aren't statistical, and leave out the method's own error."}, "search": ["the learned potential PET-MAD, with D3's dispersion, relaxed 32 placings, and has a work of separation of 1.48 J/m² for this one", "Li₂AgSb ends, before relaxing and in one cell of its face, in Li₂AgSb, Li₂AgSb at 2.3 Å", "ScVO₄ ends, before relaxing and in one cell of its face, in Sc, O₃ at 0.4 Å, VO at 1.1 Å, VO at 2.3 Å"], "other_endings": [], "bonding": "shortest distance across 1.83 Å (O–Li, the film's atom first); contacts within 1.17 times their covalent radii and 0.7 Å of both atoms' shortest: O–Li 13.1 per nm² at 1.83–2.09 Å, Sc–Sb 3.3 per nm² at 3.10–3.12 Å", "structure": {"cell_A": [[0.0, 6.583, 0.0], [-9.31, 0.0, 0.0], [0.0, 0.0, 53.76]], "symbols": "Li Li Ag Sb Li Li Ag Sb Li Li Ag Sb Li Li Ag Sb Li Li Ag Sb Li Li Ag Sb Li Li Ag Sb Li Li Ag Sb Li Li Ag Sb Li Li Ag Sb Li Li Ag Sb Li Li Ag Sb Li Li Ag Sb Li Li Ag Sb Li Li Ag Sb Li Li Ag Sb Li Li Ag Sb Li Li Ag Sb Li Li Ag Sb Li Li Ag Sb Sc O O O O V V O O O O Sc Sc O O O O V V O O O O Sc Sc O O O O V V O O O O Sc Sc O O O O V V O O O O Sc Sc O O O O V V O O O O Sc Sc O O O O V V O O O O Sc Sc O O O O V V O O O O Sc Sc O O O O V V O O O O Sc", "substrate_atoms": 80, "positions_from_the_learned_potential_A": [[-2.33, 3.53, 6.72], [-4.65, 1.51, 6.95], [-2.33, 6.36, 7.05], [-4.65, 4.94, 6.62], [-4.65, 6.46, 9.07], [-2.33, 4.83, 9.21], [-4.66, 3.37, 9.05], [-2.33, 1.7, 9.04], [-2.33, 3.29, 11.41], [-4.65, 1.65, 11.41], [-2.33, 0.0, 11.41], [-4.65, 4.94, 11.41], [-4.65, 6.58, 13.74], [-2.33, 4.94, 13.74], [-4.65, 3.29, 13.74], [-2.33, 1.65, 13.74], [-2.33, 3.29, 16.06], [-4.65, 1.65, 16.06], [-2.33, 0.0, 16.06], [-4.65, 4.94, 16.06], [-4.65, 0.0, 18.39], [-2.33, 4.94, 18.39], [-4.65, 3.29, 18.39], [-2.33, 1.65, 18.39], [-2.33, 3.29, 20.72], [-4.65, 1.65, 20.72], [-2.33, 0.0, 20.72], [-4.65, 4.94, 20.72], [-4.65, 0.0, 23.05], [-2.33, 4.94, 23.05], [-4.65, 3.29, 23.05], [-2.33, 1.65, 23.05], [-2.29, 3.3, 25.34], [-4.68, 1.45, 25.25], [-2.33, 6.57, 25.37], [-4.64, 4.97, 25.36], [-4.78, 0.16, 28.01], [-2.41, 4.78, 27.83], [-4.77, 2.96, 27.27], [-2.32, 1.72, 27.61], [-6.98, 3.53, 6.72], [-9.31, 1.51, 6.95], [-6.98, 6.36, 7.05], [-9.31, 4.94, 6.62], [-9.31, 6.46, 9.07], [-6.98, 4.83, 9.21], [-0.0, 3.37, 9.05], [-6.98, 1.7, 9.04], [-6.98, 3.29, 11.41], [0.0, 1.65, 11.41], [-6.98, 0.0, 11.41], [0.0, 4.94, 11.41], [0.0, 6.58, 13.74], [-6.98, 4.94, 13.74], [0.0, 3.29, 13.74], [-6.98, 1.65, 13.74], [-6.98, 3.29, 16.06], [0.0, 1.65, 16.06], [-6.98, 0.0, 16.06], [0.0, 4.94, 16.06], [0.0, 0.0, 18.39], [-6.98, 4.94, 18.39], [0.0, 3.29, 18.39], [-6.98, 1.65, 18.39], [-6.98, 3.29, 20.72], [0.0, 1.65, 20.72], [-6.98, 0.0, 20.72], [0.0, 4.94, 20.72], [0.0, 0.0, 23.05], [-6.98, 4.94, 23.05], [0.0, 3.29, 23.05], [-6.98, 1.65, 23.05], [-7.02, 3.41, 25.64], [-9.28, 1.37, 25.51], [-6.95, 6.53, 25.32], [-0.01, 5.01, 25.34], [-1.06, 0.03, 29.62], [-5.83, 3.09, 29.77], [-9.28, 3.16, 27.36], [-7.14, 1.46, 27.65], [-3.89, 3.12, 46.83], [-8.19, 4.46, 47.13], [-8.17, 1.77, 47.14], [-1.67, 3.11, 46.57], [-5.83, 3.13, 46.34], [-7.56, 3.12, 46.31], [-1.81, 3.12, 44.94], [-3.56, 3.12, 44.83], [-7.84, 3.11, 44.62], [-5.69, 5.11, 44.15], [-5.69, 1.12, 44.16], [-5.39, 3.12, 43.8], [-9.04, 3.11, 42.8], [-4.06, 4.4, 42.4], [-4.03, 1.81, 42.4], [-6.62, 3.12, 42.15], [-1.6, 3.14, 41.62], [-3.3, 3.11, 41.57], [-6.93, 3.11, 40.48], [-8.63, 3.09, 40.42], [-3.61, 3.1, 39.91], [-6.22, 1.83, 39.61], [-6.2, 4.4, 39.63], [-1.15, 3.11, 39.3], [-4.91, 3.11, 38.21], [-9.14, 4.39, 37.89], [-9.16, 1.82, 37.88], [-2.44, 3.12, 37.6], [-6.73, 3.14, 37.08], [-8.43, 3.11, 37.02], [-2.75, 3.11, 35.94], [-4.45, 3.09, 35.88], [-8.68, 3.1, 35.34], [-6.66, 5.11, 35.14], [-6.61, 1.06, 35.04], [-6.41, 3.1, 34.81], [-0.68, 3.15, 33.74], [-5.17, 4.12, 33.42], [-4.82, 1.55, 33.05], [-7.79, 3.28, 33.01], [-2.47, 3.1, 32.57], [-4.21, 3.01, 32.51], [-7.88, 3.19, 31.31], [-0.23, 3.08, 30.93], [-4.3, 3.18, 30.81], [-6.96, 1.87, 30.81], [-7.06, 4.44, 30.44], [-2.19, 3.0, 30.45], [-8.55, 6.41, 46.83], [-3.53, 1.17, 47.13], [-3.52, 5.06, 47.14], [-6.33, 6.41, 46.57], [-1.17, 6.42, 46.34], [-2.91, 6.41, 46.31], [-6.47, 6.41, 44.94], [-8.21, 6.42, 44.83], [-3.19, 6.4, 44.62], [-1.04, 1.82, 44.15], [-1.03, 4.41, 44.16], [-0.73, 6.41, 43.8], [-4.39, 6.4, 42.8], [-8.71, 1.1, 42.4], [-8.69, 5.11, 42.4], [-1.97, 6.41, 42.15], [-6.26, 6.43, 41.62], [-7.96, 6.4, 41.57], [-2.28, 6.41, 40.48], [-3.98, 6.38, 40.42], [-8.27, 6.4, 39.91], [-1.57, 5.13, 39.61], [-1.54, 1.11, 39.63], [-5.8, 6.41, 39.3], [-0.25, 6.4, 38.21], [-4.49, 1.1, 37.89], [-4.51, 5.11, 37.88], [-7.1, 6.41, 37.6], [-2.08, 6.43, 37.08], [-3.78, 6.4, 37.02], [-7.41, 6.41, 35.94], [-9.11, 6.38, 35.88], [-3.95, 6.38, 35.29], [-1.98, 1.84, 35.07], [-1.98, 4.4, 35.09], [-1.59, 6.41, 34.88], [-5.33, 6.22, 33.76], [-0.29, 1.14, 33.29], [-0.48, 5.18, 33.24], [-3.68, 5.82, 32.33], [-7.13, 6.32, 32.55], [-8.87, 6.42, 32.5], [-3.39, 6.15, 30.72], [-4.89, 6.37, 29.89], [-9.0, 6.46, 30.81], [-2.36, 5.01, 29.81], [-2.43, 0.96, 30.69], [-6.89, 6.47, 30.38]], "relaxed_positions_A": [[-2.33, 3.53, 6.72], [-4.65, 1.51, 6.95], [-2.33, 6.36, 7.05], [-4.65, 4.94, 6.62], [-4.65, 6.46, 9.07], [-2.33, 4.83, 9.21], [-4.66, 3.37, 9.05], [-2.33, 1.7, 9.04], [-2.33, 3.29, 11.41], [-4.65, 1.65, 11.41], [-2.33, 0.0, 11.41], [-4.65, 4.94, 11.41], [-4.65, 6.58, 13.74], [-2.33, 4.94, 13.74], [-4.65, 3.29, 13.74], [-2.33, 1.65, 13.74], [-2.33, 3.29, 16.06], [-4.65, 1.65, 16.06], [-2.33, 0.0, 16.06], [-4.65, 4.94, 16.06], [-4.65, 0.0, 18.39], [-2.33, 4.94, 18.39], [-4.65, 3.29, 18.39], [-2.33, 1.65, 18.39], [-2.33, 3.29, 20.72], [-4.65, 1.65, 20.72], [-2.33, 0.0, 20.72], [-4.65, 4.94, 20.72], [-4.65, 0.0, 23.05], [-2.33, 4.94, 23.05], [-4.65, 3.29, 23.05], [-2.33, 1.65, 23.05], [-2.27, 3.28, 25.33], [-4.73, 1.47, 25.24], [-2.33, 6.56, 25.35], [-4.62, 4.97, 25.39], [-4.71, 0.18, 28.04], [-2.36, 4.81, 27.81], [-4.73, 2.98, 27.31], [-2.28, 1.76, 27.62], [-6.98, 3.53, 6.72], [-9.31, 1.51, 6.95], [-6.98, 6.36, 7.05], [-9.31, 4.94, 6.62], [-9.31, 6.46, 9.07], [-6.98, 4.83, 9.21], [-0.0, 3.37, 9.05], [-6.98, 1.7, 9.04], [-6.98, 3.29, 11.41], [0.0, 1.65, 11.41], [-6.98, 0.0, 11.41], [0.0, 4.94, 11.41], [0.0, 6.58, 13.74], [-6.98, 4.94, 13.74], [0.0, 3.29, 13.74], [-6.98, 1.65, 13.74], [-6.98, 3.29, 16.06], [0.0, 1.65, 16.06], [-6.98, 0.0, 16.06], [0.0, 4.94, 16.06], [0.0, 0.0, 18.39], [-6.98, 4.94, 18.39], [0.0, 3.29, 18.39], [-6.98, 1.65, 18.39], [-6.98, 3.29, 20.72], [0.0, 1.65, 20.72], [-6.98, 0.0, 20.72], [0.0, 4.94, 20.72], [0.0, 0.0, 23.05], [-6.98, 4.94, 23.05], [0.0, 3.29, 23.05], [-6.98, 1.65, 23.05], [-7.01, 3.45, 25.67], [-9.26, 1.34, 25.58], [-6.96, 6.49, 25.31], [-0.02, 4.99, 25.35], [-1.08, 0.06, 29.59], [-5.86, 3.08, 29.76], [-9.23, 3.19, 27.42], [-7.09, 1.47, 27.63], [-3.89, 3.1, 46.81], [-8.19, 4.45, 47.11], [-8.17, 1.76, 47.12], [-1.67, 3.1, 46.55], [-5.83, 3.11, 46.32], [-7.56, 3.1, 46.29], [-1.81, 3.1, 44.92], [-3.56, 3.11, 44.81], [-7.84, 3.09, 44.6], [-5.69, 5.1, 44.13], [-5.69, 1.11, 44.14], [-5.39, 3.1, 43.78], [-9.05, 3.09, 42.78], [-4.06, 4.38, 42.38], [-4.03, 1.8, 42.38], [-6.62, 3.1, 42.13], [-1.6, 3.12, 41.6], [-3.3, 3.09, 41.55], [-6.93, 3.1, 40.47], [-8.63, 3.08, 40.4], [-3.61, 3.09, 39.89], [-6.22, 1.82, 39.59], [-6.2, 4.39, 39.61], [-1.15, 3.1, 39.28], [-4.91, 3.09, 38.19], [-9.14, 4.38, 37.87], [-9.16, 1.81, 37.86], [-2.44, 3.1, 37.58], [-6.73, 3.12, 37.06], [-8.43, 3.09, 37.0], [-2.75, 3.1, 35.92], [-4.45, 3.08, 35.86], [-8.69, 3.09, 35.33], [-6.65, 5.09, 35.13], [-6.62, 1.05, 35.03], [-6.38, 3.09, 34.77], [-0.67, 3.15, 33.69], [-5.17, 4.15, 33.4], [-4.88, 1.58, 33.08], [-7.74, 3.29, 33.03], [-2.5, 3.09, 32.6], [-4.22, 3.02, 32.5], [-7.89, 3.2, 31.33], [-0.27, 3.09, 31.08], [-4.31, 3.18, 30.8], [-6.98, 1.87, 30.83], [-7.1, 4.44, 30.42], [-2.21, 3.02, 30.46], [-8.55, 6.4, 46.81], [-3.53, 1.16, 47.11], [-3.52, 5.05, 47.12], [-6.33, 6.39, 46.55], [-1.17, 6.4, 46.32], [-2.91, 6.39, 46.29], [-6.47, 6.39, 44.92], [-8.22, 6.4, 44.81], [-3.19, 6.38, 44.6], [-1.04, 1.81, 44.13], [-1.03, 4.4, 44.14], [-0.73, 6.39, 43.78], [-4.39, 6.38, 42.78], [-8.71, 1.09, 42.38], [-8.69, 5.09, 42.38], [-1.97, 6.39, 42.13], [-6.26, 6.41, 41.6], [-7.96, 6.38, 41.55], [-2.28, 6.39, 40.47], [-3.98, 6.37, 40.4], [-8.27, 6.38, 39.89], [-1.57, 5.11, 39.59], [-1.54, 1.09, 39.61], [-5.8, 6.39, 39.28], [-0.25, 6.39, 38.19], [-4.49, 1.08, 37.87], [-4.51, 5.1, 37.86], [-7.1, 6.39, 37.58], [-2.08, 6.41, 37.06], [-3.78, 6.38, 37.0], [-7.41, 6.39, 35.92], [-9.11, 6.37, 35.86], [-3.96, 6.37, 35.28], [-1.99, 1.81, 35.06], [-1.98, 4.39, 35.08], [-1.57, 6.39, 34.82], [-5.34, 6.23, 33.74], [-0.28, 1.13, 33.3], [-0.46, 5.18, 33.24], [-3.63, 5.84, 32.38], [-7.12, 6.31, 32.53], [-8.86, 6.42, 32.48], [-3.38, 6.16, 30.76], [-4.89, 6.39, 29.93], [-9.01, 6.47, 30.78], [-2.37, 5.02, 29.83], [-2.43, 0.97, 30.71], [-6.92, 6.48, 30.32]], "largest_force_eV_per_A": 0.062}, "notes_on_the_results": {"warnings": ["The slab of ScVO₄ carries a field, by which its levels are put 0.17 eV lower at the interface than in its middle. The values are less sure for that.", "In r²SCAN's narrower gaps the two crystals' bands overlap, so charge that passes between them may make the offsets too small.", "The joined cell has rearranged, moving an atom of Li in Li₂AgSb by 3.0 Å and an atom of O in ScVO₄ by 1.4 Å, and another search could end elsewhere.", "The crystals have begun to react or mix, and the values include that. These atoms have lost at least half of their shortest bonds to their own crystal, and are bonded to the other: 1 Li of Li₂AgSb (from Li to O) and 1 Li of Li₂AgSb (from Ag to O)."]}, "run_times": ["structure search with the learned potential PET-MAD and D3 (176 atoms): 525 s on 16 vCPUs (AMD EPYC).", "r²SCAN+rVV10 potentials and edges of a bulk crystal in our DFT code, 2 runs (4 to 12 atoms): 6 to 7 s each on 16 vCPUs (AMD EPYC).", "HSE06 band edges of a bulk crystal in our DFT code, 2 runs (4 to 12 atoms): 9 to 10 s each on 16 vCPUs (AMD EPYC).", "r²SCAN+rVV10 relaxation of a slab in our DFT code, 3 runs (80 to 176 atoms): 65 to 1,012 s each on 16 vCPUs (AMD EPYC, Intel Xeon).", "r²SCAN+rVV10 single point of a slab in our DFT code, 3 runs (80 to 176 atoms): 46 to 210 s each on 16 vCPUs (Intel Xeon)."]}